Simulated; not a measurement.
{"material": "Pnma SrIn₂O₄(001) on I4/mmm Cs₂HgO₂(001)", "family": "junctions of semiconductors and insulators", "design": {"substrate": "Cs2HgO2", "film": "SrIn2O4", "fit": 1}, "method": "One abrupt interface between two stoichiometric slabs in vacuum, at 0 K, with the film strained to the substrate. Indices are on the axes of each space group's standard setting. Each crystal was relaxed beforehand in r²SCAN+rVV10 in VASP. The learned potential PET-MAD ranked its faces and endings, and with D3 chose the arrangement, and but for magnetic metals and some other magnets set the film's thinning and inner displacements and each slab's far face, which DFT holds as they are. r²SCAN+rVV10 in our DFT code (PAW, 480 eV, dipole correction) relaxed up to 6 Å on each side of the interface, and the same atoms of each slab alone, for up to three pairs of endings. The values are those of the pair with the highest work of separation less the cost of its two cuts, which is the potential's less what the bare slabs gain in DFT. Band edges are those of the unstrained bulk crystals in HSE06, plus any spin–orbit shift from r²SCAN in VASP, lined up by the atoms' potentials in each slab's middle, and followed to the interface along any field there.", "check_against_measurements": {"summary": "The valence offsets were compared with published measurements on 103 pairs, whatever face was measured, and the conduction offsets on 40, many of them derived from measured gaps. They were 0.91 and 0.93 eV off (root mean square). Half of the valence offsets were within 0.38 eV, but 19 missed by over 1 eV, and the worst by 3.9 eV. Sorted afterwards, those with a face that is said to be made neutral by a partly filled plane, or with a warning of a field, did no better than predicting no change, and those with a gap of over 6 eV were about 1.2 eV off. The work and the dipole are unchecked. About a fifth of the library was added after this comparison: most of its magnets, ordered alloys and semimetals, every crystal of over 24 atoms, and those with Pr, Nd or a noble gas.", "properties": {"valence offset": {"bar": "missed, with a mean error in a change of 0.92 eV, against a bar of 0.35 and 1.76 for predicting no change", "least_change_taken_as_resolved": "0.95 eV"}, "conduction offset": {"bar": "missed, with a mean error in a change of 0.70 eV, against a bar of 0.35 and 1.42 for predicting no change", "least_change_taken_as_resolved": "0.95 eV"}}}, "known_limit": "Our DFT code often warns that a k-mesh, which is shifted off Γ, lacks the crystal's symmetry. For 107 bulk crystals with that warning, the HSE06 gaps were within 0.1 eV of VASP's. Its effect on the slabs is untested.", "warnings": ["Only those faces of SrIn₂O₄ that have small cells were tried, so it may have one of lower energy.", "Nothing tests how far the two crystals would react in time, or whether this interface could be grown. Other faces, endings or oxygen contents can give very different values."], "substrate": {"formula": "Cs2HgO2", "space_group": "I4/mmm", "lattice_lengths_A": [4.358, 4.358, 14.579], "face": "(001)", "cells_in_the_ending": 1, "outer_planes_before_relaxing": "Cs, O at 0.4 Å, Hg at 2.4 Å", "on_the_relaxed_bare_face": "each element's outermost atom lies at a depth of 0.0 Å for Cs, 0.5 Å for O and 2.4 Å for Hg", "hse06_gap_eV": 3.41, "r2scan_rvv10_gap_without_spin_orbit_coupling_eV": 2.44, "spin_orbit_coupling_included": true, "bare_ionisation_energy_eV": 3.5, "bare_electron_affinity_eV": 0.1}, "film": {"formula": "SrIn2O4", "space_group": "Pnma", "lattice_lengths_A": [9.829, 3.275, 11.516], "face": "(001)", "cells_in_the_ending": 1, "outer_planes_before_relaxing": "O, SrO at 0.7 Å, In₂ at 1.3 Å, O at 1.6 Å", "on_the_relaxed_bare_face": "each element's outermost atom lies at a depth of 0.0 Å for O, 0.7 Å for Sr and 1.0 Å for In", "note": "The lattice lengths are the unstrained crystal's, and the bare levels the strained film's.", "hse06_gap_eV": 3.49, "r2scan_rvv10_gap_without_spin_orbit_coupling_eV": 2.58, "spin_orbit_coupling_included": true, "bare_ionisation_energy_eV": 6.86, "bare_electron_affinity_eV": 3.37}, "fit": "3 cells of SrIn₂O₄(001) on 5 of Cs₂HgO₂(001), with [100] along [2-10], in 94.9 Å² and 243 atoms; the film is strained by −0.8% and −0.9% in the plane and +0.8% along its normal", "values": {"valence_offset_eV": -0.74, "conduction_offset_eV": -0.66, "work_of_separation_J_per_m2": 0.59, "shortest_distance_across_A": 2.44, "interface_dipole_eV": 2.62, "alignment": "staggered (type II), with the lower conduction edge in SrIn₂O₄ and the higher valence edge in Cs₂HgO₂"}, "standard_errors": {}, "definitions": {"valence_offset_eV": "The film's valence edge less the substrate's.", "conduction_offset_eV": "The film's conduction edge less the substrate's.", "work_of_separation_J_per_m2": "The energy to part the interface into two relaxed slabs, with the film still strained.", "shortest_distance_across_A": "The shortest distance between an atom of the substrate and one of the film.", "interface_dipole_eV": "How far joining raises the film's levels against the substrate's, from where a common vacuum level puts them."}, "search": ["the learned potential PET-MAD, with D3's dispersion, relaxed 32 placings, and has a work of separation of 0.60 J/m² for this one", "Cs₂HgO₂ ends, before relaxing and in one cell of its face, in Cs, O at 0.4 Å, Hg at 2.4 Å", "SrIn₂O₄ ends, before relaxing and in one cell of its face, in O, SrO at 0.7 Å, In₂ at 1.3 Å, O at 1.6 Å"], "other_endings": [], "bonding": "shortest distance across 2.44 Å (Sr–O, the film's atom first); contacts within 1.17 times their covalent radii and 0.7 Å of both atoms' shortest: Sr–O 3.2 per nm² at 2.44–2.51 Å, O–Cs 11.6 per nm² at 2.85–3.34 Å, In–Cs 4.2 per nm² at 3.40–3.93 Å, Sr–Cs 1.1 per nm² at 3.51 Å", "structure": {"cell_A": [[4.358, 8.715, 0.0], [-8.715, 4.358, 0.0], [0.0, 0.0, 57.6]], "symbols": "Cs O Hg O Cs Cs O Hg O Cs Cs O Hg O Cs Cs O Hg O Cs Cs O Hg O Cs Cs O Hg O Cs Cs O Hg O Cs Cs O Hg O Cs Cs O Hg O Cs Cs O Hg O Cs Cs O Hg O Cs Cs O Hg O Cs Cs O Hg O Cs Cs O Hg O Cs Cs O Hg O Cs O O Sr In In O O O O In In Sr O O O O Sr In In O O O O In In Sr O O O O Sr In In O O O O In In Sr O O O O Sr In In O O O O In In Sr O O O O Sr In In O O O O In In Sr O O O O Sr In In O O O O In In Sr O O O O Sr In In O O O O In In Sr O O O O Sr In In O O O O In In Sr O O O O Sr In In O O O O In In Sr O O O O Sr In In O O O O In In Sr O O O O Sr In In O O O O In In Sr O O O O Sr In In O O O O In In Sr O O", "substrate_atoms": 75, "positions_from_the_learned_potential_A": [[-2.17, 6.54, 6.92], [0.01, 8.72, 7.47], [-4.35, 4.36, 9.44], [-4.36, 4.36, 11.41], [-2.18, 6.54, 11.82], [-4.36, 4.36, 14.32], [-2.18, 6.54, 14.73], [-2.18, 6.54, 16.71], [-2.18, 6.54, 18.7], [-0.0, 8.72, 19.11], [-2.18, 6.54, 21.61], [0.14, 8.54, 23.03], [-4.44, 4.59, 23.69], [-4.71, 4.93, 25.57], [-2.48, 6.54, 26.47], [-2.17, 10.9, 6.92], [-4.35, 4.37, 7.47], [-4.35, 8.72, 9.44], [-4.36, 8.72, 11.41], [-2.18, 10.89, 11.82], [-4.36, 8.72, 14.32], [-2.18, 10.89, 14.73], [-2.18, 10.89, 16.71], [-2.18, 10.89, 18.7], [-4.36, 4.36, 19.11], [-2.18, 10.89, 21.61], [-4.23, 4.26, 21.77], [-4.14, 8.85, 23.93], [-3.82, 9.08, 25.84], [-1.89, 11.35, 26.27], [-6.53, 6.54, 6.92], [-4.35, 8.72, 7.47], [-8.71, 4.36, 9.44], [-8.72, 4.36, 11.41], [-6.54, 6.54, 11.82], [-8.72, 4.36, 14.32], [-6.54, 6.54, 14.73], [-6.54, 6.54, 16.71], [-6.54, 6.54, 18.7], [-4.36, 8.72, 19.11], [-6.54, 6.54, 21.61], [-4.39, 8.66, 21.97], [3.97, 8.33, 24.4], [3.7, 8.21, 26.37], [-7.17, 6.36, 26.34], [2.18, 6.54, 6.92], [-8.71, 4.37, 7.47], [0.0, 4.36, 9.44], [0.0, 4.36, 11.41], [2.18, 6.54, 11.82], [0.0, 4.36, 14.32], [2.18, 6.54, 14.73], [2.18, 6.54, 16.71], [2.18, 6.54, 18.7], [4.36, 8.72, 19.11], [2.18, 6.54, 21.61], [-4.34, 12.9, 22.48], [-0.07, 4.49, 23.74], [-0.2, 4.68, 25.66], [2.27, 5.63, 26.54], [-2.17, 2.18, 6.92], [0.01, 4.37, 7.47], [0.0, 8.72, 9.44], [0.0, 8.72, 11.41], [-2.18, 2.18, 11.82], [0.0, 8.72, 14.32], [-2.18, 2.18, 14.73], [-2.18, 2.18, 16.71], [-2.18, 2.18, 18.7], [-0.0, 4.36, 19.11], [-2.18, 2.18, 21.61], [0.02, 4.29, 21.79], [0.28, 8.6, 24.99], [0.35, 8.81, 27.01], [-2.34, 2.79, 26.14], [-4.68, 8.9, 50.68], [-1.91, 10.79, 50.11], [-5.67, 6.92, 49.94], [-7.21, 3.83, 49.56], [-2.85, 8.92, 49.69], [-5.05, 4.52, 49.46], [-3.77, 7.07, 48.45], [-4.1, 10.04, 48.08], [-7.13, 3.99, 47.45], [-4.97, 8.32, 47.08], [-5.03, 4.55, 47.07], [-2.12, 10.38, 46.59], [-5.91, 6.43, 46.41], [-3.27, 8.07, 45.78], [-5.44, 3.73, 45.07], [-3.72, 10.81, 44.49], [-4.28, 6.05, 44.32], [-2.86, 8.89, 43.83], [-7.15, 3.94, 43.78], [-4.97, 8.3, 43.41], [-6.27, 5.72, 42.78], [-1.52, 11.57, 42.31], [-2.82, 8.99, 41.68], [-5.0, 4.63, 41.31], [-4.93, 8.4, 41.26], [-3.51, 11.24, 40.76], [-4.07, 6.48, 40.6], [-6.71, 4.84, 40.02], [-4.53, 9.2, 39.27], [-1.89, 10.84, 38.69], [-5.69, 6.89, 38.52], [-7.11, 4.04, 38.03], [-2.82, 8.99, 37.97], [-5.0, 4.63, 37.61], [-3.7, 7.21, 36.98], [-4.09, 10.07, 36.5], [-7.15, 3.94, 35.88], [-4.97, 8.3, 35.51], [-5.04, 4.53, 35.45], [-2.11, 10.4, 34.96], [-5.9, 6.45, 34.8], [-3.26, 8.09, 34.22], [-5.44, 3.72, 33.49], [-3.73, 10.8, 32.83], [-4.3, 6.03, 32.74], [-2.85, 8.91, 32.22], [-7.14, 3.97, 32.2], [-4.96, 8.36, 31.83], [-6.26, 5.72, 31.21], [-1.56, 11.49, 30.78], [-2.85, 8.88, 29.89], [-5.01, 4.56, 29.64], [-5.02, 8.21, 29.74], [-3.53, 11.29, 29.38], [-4.07, 6.45, 29.14], [-6.83, 4.6, 28.58], [-1.77, 7.44, 50.68], [1.0, 9.34, 50.11], [-2.76, 5.46, 49.94], [-4.3, 2.38, 49.56], [0.06, 7.47, 49.69], [-2.15, 3.07, 49.46], [-0.87, 5.62, 48.45], [-1.2, 8.59, 48.08], [-4.22, 2.54, 47.45], [-2.06, 6.86, 47.08], [-2.13, 3.1, 47.07], [0.79, 8.93, 46.59], [-3.0, 4.98, 46.41], [-0.37, 6.62, 45.78], [-2.54, 2.28, 45.07], [-0.81, 9.36, 44.49], [-1.38, 4.59, 44.32], [0.04, 7.44, 43.83], [-4.25, 2.49, 43.78], [-2.07, 6.85, 43.41], [-3.37, 4.26, 42.78], [1.38, 10.12, 42.31], [0.08, 7.54, 41.68], [-2.09, 3.18, 41.31], [-2.02, 6.94, 41.26], [-0.6, 9.79, 40.76], [-1.17, 5.03, 40.6], [-3.8, 3.39, 40.02], [-1.62, 7.75, 39.27], [1.01, 9.38, 38.69], [-2.78, 5.43, 38.52], [-4.2, 2.59, 38.03], [0.09, 7.54, 37.97], [-2.09, 3.18, 37.61], [-0.79, 5.76, 36.98], [-1.19, 8.62, 36.5], [-4.25, 2.49, 35.88], [-2.07, 6.85, 35.51], [-2.13, 3.08, 35.45], [0.8, 8.95, 34.96], [-2.99, 5.0, 34.8], [-0.36, 6.64, 34.22], [-2.54, 2.26, 33.47], [-0.82, 9.34, 32.86], [-1.38, 4.57, 32.76], [0.07, 7.46, 32.21], [-4.24, 2.49, 32.17], [-2.07, 6.88, 31.92], [-3.37, 4.27, 31.21], [1.36, 10.05, 30.73], [0.03, 7.4, 29.98], [-2.11, 3.15, 29.71], [-2.11, 6.75, 29.85], [-0.49, 9.71, 29.21], [-1.19, 5.03, 29.14], [-3.9, 3.17, 28.54], [1.13, 5.99, 50.68], [3.9, 7.89, 50.11], [0.14, 4.01, 49.94], [-1.4, 0.93, 49.56], [2.96, 6.01, 49.69], [0.76, 1.61, 49.46], [2.04, 4.17, 48.45], [1.71, 7.14, 48.08], [-1.32, 1.09, 47.45], [0.84, 5.41, 47.08], [0.78, 1.65, 47.07], [3.69, 7.47, 46.59], [-0.1, 3.52, 46.41], [2.54, 5.17, 45.78], [0.37, 0.83, 45.07], [2.09, 7.9, 44.49], [1.53, 3.14, 44.32], [2.95, 5.99, 43.83], [-1.34, 1.04, 43.78], [0.84, 5.39, 43.41], [-0.46, 2.81, 42.78], [4.29, 8.67, 42.31], [2.99, 6.08, 41.68], [0.81, 1.73, 41.31], [0.88, 5.49, 41.26], [2.3, 8.34, 40.76], [1.74, 3.57, 40.6], [-0.9, 1.94, 40.02], [1.28, 6.3, 39.27], [3.92, 7.93, 38.69], [0.12, 3.98, 38.52], [-1.3, 1.14, 38.03], [2.99, 6.09, 37.97], [0.81, 1.73, 37.61], [2.11, 4.31, 36.98], [1.72, 7.17, 36.5], [-1.34, 1.04, 35.88], [0.84, 5.39, 35.51], [0.77, 1.63, 35.45], [3.7, 7.5, 34.96], [-0.09, 3.55, 34.8], [2.55, 5.18, 34.22], [0.35, 0.82, 33.48], [2.09, 7.88, 32.9], [1.52, 3.13, 32.75], [2.95, 6.02, 32.2], [-1.36, 1.0, 32.13], [0.87, 5.41, 31.86], [-0.45, 2.81, 31.23], [4.25, 8.6, 30.76], [2.93, 5.98, 29.79], [0.79, 1.68, 29.73], [0.79, 5.32, 29.77], [2.42, 8.55, 28.42], [1.74, 3.56, 29.07], [-0.9, 1.92, 28.5]], "relaxed_positions_A": [[-2.17, 6.54, 6.92], [0.01, 8.72, 7.47], [-4.35, 4.36, 9.44], [-4.36, 4.36, 11.41], [-2.18, 6.54, 11.82], [-4.36, 4.36, 14.32], [-2.18, 6.54, 14.73], [-2.18, 6.54, 16.71], [-2.18, 6.54, 18.7], [0.0, 8.72, 19.11], [-2.18, 6.54, 21.61], [0.14, 8.51, 23.04], [-4.45, 4.58, 23.67], [-4.71, 4.92, 25.56], [-2.48, 6.54, 26.45], [-2.17, 10.9, 6.92], [-4.35, 4.37, 7.47], [-4.35, 8.72, 9.44], [-4.36, 8.72, 11.41], [-2.18, 10.89, 11.82], [-4.36, 8.72, 14.32], [-2.18, 10.89, 14.73], [-2.18, 10.89, 16.71], [-2.18, 10.89, 18.7], [-4.36, 4.36, 19.11], [-2.18, 10.89, 21.61], [-4.23, 4.26, 21.75], [-4.13, 8.85, 23.9], [-3.82, 9.09, 25.81], [-1.89, 11.35, 26.27], [-6.53, 6.54, 6.92], [-4.35, 8.72, 7.47], [-8.71, 4.36, 9.44], [-8.72, 4.36, 11.41], [-6.54, 6.54, 11.82], [-8.72, 4.36, 14.32], [-6.54, 6.54, 14.73], [-6.54, 6.54, 16.71], [-6.54, 6.54, 18.7], [-4.36, 8.72, 19.11], [-6.54, 6.54, 21.61], [-4.39, 8.66, 21.94], [3.98, 8.33, 24.4], [3.7, 8.19, 26.37], [-7.17, 6.37, 26.34], [2.18, 6.54, 6.92], [-8.71, 4.37, 7.47], [0.0, 4.36, 9.44], [0.0, 4.36, 11.41], [2.18, 6.54, 11.82], [0.0, 4.36, 14.32], [2.18, 6.54, 14.73], [2.18, 6.54, 16.71], [2.18, 6.54, 18.7], [4.36, 8.72, 19.11], [2.18, 6.54, 21.61], [-4.34, 12.89, 22.47], [-0.07, 4.49, 23.72], [-0.19, 4.69, 25.64], [2.27, 5.62, 26.53], [-2.17, 2.18, 6.92], [0.01, 4.37, 7.47], [0.0, 8.72, 9.44], [0.0, 8.72, 11.41], [-2.18, 2.18, 11.82], [0.0, 8.72, 14.32], [-2.18, 2.18, 14.73], [-2.18, 2.18, 16.71], [-2.18, 2.18, 18.7], [0.0, 4.36, 19.11], [-2.18, 2.18, 21.61], [0.01, 4.29, 21.77], [0.27, 8.61, 25.0], [0.35, 8.82, 27.01], [-2.33, 2.79, 26.15], [-4.68, 8.89, 50.67], [-1.91, 10.79, 50.1], [-5.67, 6.91, 49.93], [-7.21, 3.83, 49.55], [-2.85, 8.92, 49.68], [-5.05, 4.52, 49.45], [-3.77, 7.07, 48.44], [-4.1, 10.04, 48.07], [-7.13, 3.99, 47.44], [-4.97, 8.31, 47.07], [-5.03, 4.55, 47.06], [-2.12, 10.38, 46.58], [-5.91, 6.43, 46.4], [-3.27, 8.07, 45.77], [-5.44, 3.73, 45.06], [-3.72, 10.81, 44.48], [-4.28, 6.04, 44.31], [-2.86, 8.89, 43.82], [-7.15, 3.94, 43.76], [-4.97, 8.3, 43.4], [-6.27, 5.71, 42.77], [-1.52, 11.57, 42.3], [-2.82, 8.99, 41.67], [-5.0, 4.63, 41.3], [-4.93, 8.4, 41.25], [-3.51, 11.24, 40.75], [-4.07, 6.48, 40.59], [-6.71, 4.84, 40.01], [-4.53, 9.2, 39.26], [-1.89, 10.84, 38.68], [-5.69, 6.88, 38.51], [-7.11, 4.04, 38.02], [-2.82, 8.99, 37.96], [-5.0, 4.63, 37.6], [-3.7, 7.21, 36.97], [-4.09, 10.07, 36.49], [-7.15, 3.94, 35.87], [-4.97, 8.3, 35.5], [-5.04, 4.53, 35.44], [-2.11, 10.4, 34.95], [-5.9, 6.45, 34.79], [-3.26, 8.09, 34.21], [-5.44, 3.72, 33.48], [-3.73, 10.8, 32.82], [-4.3, 6.03, 32.73], [-2.85, 8.91, 32.22], [-7.14, 3.97, 32.2], [-4.96, 8.36, 31.82], [-6.26, 5.72, 31.2], [-1.56, 11.49, 30.78], [-2.85, 8.88, 29.89], [-5.01, 4.57, 29.63], [-5.02, 8.21, 29.73], [-3.53, 11.29, 29.38], [-4.07, 6.45, 29.13], [-6.83, 4.61, 28.57], [-1.77, 7.44, 50.67], [1.0, 9.34, 50.1], [-2.76, 5.46, 49.93], [-4.3, 2.38, 49.55], [0.06, 7.47, 49.68], [-2.15, 3.06, 49.45], [-0.87, 5.62, 48.44], [-1.2, 8.59, 48.07], [-4.22, 2.54, 47.44], [-2.06, 6.86, 47.07], [-2.13, 3.1, 47.06], [0.79, 8.92, 46.58], [-3.0, 4.97, 46.4], [-0.37, 6.62, 45.77], [-2.54, 2.28, 45.06], [-0.81, 9.36, 44.48], [-1.38, 4.59, 44.31], [0.04, 7.44, 43.82], [-4.25, 2.49, 43.76], [-2.07, 6.85, 43.4], [-3.37, 4.26, 42.77], [1.38, 10.12, 42.3], [0.08, 7.53, 41.67], [-2.09, 3.18, 41.3], [-2.02, 6.94, 41.25], [-0.6, 9.79, 40.75], [-1.17, 5.02, 40.59], [-3.8, 3.39, 40.01], [-1.62, 7.75, 39.26], [1.01, 9.38, 38.68], [-2.78, 5.43, 38.51], [-4.2, 2.59, 38.02], [0.09, 7.54, 37.96], [-2.09, 3.18, 37.6], [-0.79, 5.76, 36.97], [-1.19, 8.62, 36.49], [-4.25, 2.49, 35.87], [-2.07, 6.84, 35.5], [-2.14, 3.08, 35.44], [0.8, 8.95, 34.95], [-2.99, 5.0, 34.79], [-0.36, 6.63, 34.21], [-2.54, 2.26, 33.47], [-0.82, 9.34, 32.86], [-1.38, 4.57, 32.75], [0.07, 7.45, 32.2], [-4.24, 2.49, 32.16], [-2.07, 6.88, 31.9], [-3.36, 4.28, 31.2], [1.37, 10.05, 30.73], [0.02, 7.41, 29.98], [-2.11, 3.15, 29.7], [-2.11, 6.75, 29.83], [-0.5, 9.71, 29.2], [-1.19, 5.03, 29.13], [-3.89, 3.17, 28.53], [1.13, 5.99, 50.67], [3.9, 7.89, 50.1], [0.14, 4.01, 49.93], [-1.4, 0.92, 49.55], [2.96, 6.01, 49.68], [0.76, 1.61, 49.45], [2.04, 4.16, 48.44], [1.71, 7.13, 48.07], [-1.32, 1.09, 47.44], [0.84, 5.41, 47.07], [0.78, 1.65, 47.06], [3.69, 7.47, 46.58], [-0.1, 3.52, 46.4], [2.54, 5.17, 45.77], [0.37, 0.82, 45.06], [2.09, 7.9, 44.48], [1.53, 3.14, 44.31], [2.95, 5.98, 43.82], [-1.34, 1.03, 43.76], [0.84, 5.39, 43.4], [-0.46, 2.81, 42.77], [4.29, 8.67, 42.3], [2.99, 6.08, 41.67], [0.81, 1.73, 41.3], [0.88, 5.49, 41.25], [2.3, 8.34, 40.75], [1.74, 3.57, 40.59], [-0.9, 1.94, 40.01], [1.28, 6.29, 39.26], [3.92, 7.93, 38.68], [0.12, 3.98, 38.51], [-1.3, 1.13, 38.02], [2.99, 6.09, 37.96], [0.81, 1.72, 37.6], [2.11, 4.31, 36.97], [1.72, 7.17, 36.49], [-1.34, 1.04, 35.87], [0.84, 5.39, 35.5], [0.77, 1.63, 35.44], [3.7, 7.5, 34.95], [-0.09, 3.54, 34.79], [2.55, 5.18, 34.21], [0.35, 0.82, 33.47], [2.09, 7.88, 32.89], [1.52, 3.13, 32.74], [2.94, 6.01, 32.19], [-1.36, 1.0, 32.12], [0.87, 5.41, 31.85], [-0.45, 2.81, 31.22], [4.25, 8.6, 30.76], [2.93, 5.98, 29.79], [0.79, 1.69, 29.72], [0.79, 5.33, 29.75], [2.42, 8.54, 28.41], [1.74, 3.56, 29.07], [-0.9, 1.92, 28.49]], "largest_force_eV_per_A": 0.022}, "run_times": ["structure search with the learned potential PET-MAD and D3 (243 atoms): 782 s on 16 vCPUs (AMD EPYC).", "r²SCAN+rVV10 potentials and edges of a bulk crystal in our DFT code, 2 runs (5 to 28 atoms): 7 to 10 s each on 16 vCPUs (AMD EPYC).", "HSE06 band edges of a bulk crystal in our DFT code (5 atoms): 11 s on 16 vCPUs (AMD EPYC).", "HSE06 band edges of a bulk crystal in our DFT code (28 atoms): 8 s on 60 vCPUs (AMD EPYC).", "r²SCAN+rVV10 relaxation of a slab in our DFT code, 3 runs (75 to 243 atoms): 83 to 742 s each on 16 vCPUs (Intel Xeon).", "r²SCAN+rVV10 single point of a slab in our DFT code, 3 runs (75 to 243 atoms): 38 to 207 s each on 16 vCPUs (Intel Xeon)."]}